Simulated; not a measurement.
{"property": "nucleation of a metal on a surface: a small cluster, flat against heaped", "metal": "Pd", "atoms": 5, "substrate": "bare TiN(111), ending in Ti", "series": ["Pd clusters on bare TiN(111), ending in Ti, by the number of atoms", "Clusters of 5 atoms on bare TiN(111), ending in Ti, by the metal", "Clusters of 5 Pd atoms, by the substrate"], "slab": "The slab was cut from the bulk crystal, with 7 atomic layers, of which 4 are Ti. The lowest 3 are held at the bulk's places. A held layer of O covers its back. Its cell has 96 atoms. This slab's lowest state is magnetic in r²SCAN+rVV10, and more weakly so in RPBE, which wasn't checked against a measurement.", "method": "Plane-wave PAW DFT, with a dipole correction, a 3×3 k-mesh and 0.15 eV of Gaussian smearing, from which the energies are extrapolated to none. PBEsol (cutoff 510 eV) chose the structures. r²SCAN+rVV10 (570 eV) and RPBE (510 eV) relaxed those again wherever they give a value, with no wider search. All are on r²SCAN+rVV10's lattice. In the DFT code each final energy had a search for lower electronic states with collinear spins, which doesn't try every magnetic order. There is no spin–orbit, zero-point or thermal term, and no vibrations were calculated. The free atom is in each method's lowest state, which needn't be the real atom's.", "search": "The learned potentials PET-MAD-S v1.6.0 and PET-OMat-S v1.0.0 (with D3) and a third one relaxed 486 random, grown and altered starts, and any that split or came within 4.3 Å of its periodic image was dropped. PBEsol at 450 eV on a 2×2 k-mesh shifted off Γ began to relax 16 of their low structures, and went on with 7, of which 3 had the full settings. A potential also chose some of the relaxations' steps, but every structure here ends on DFT's own forces (at most 0.06 eV/Å, or 0.08 in the other relaxed methods).", "definitions": "A cluster is heaped if an atom sits on top of others, or stands over 1.2 Å above one and clearly further from the slab, so an upright one counts. Any other is called flat, and can be tilted, puckered or even three-dimensional. Either may be a saddle. One under which a bond of the slab has parted counts apart, as reacted. Reactions, alloying and defects weren't searched for. But for their difference, the energies are of the lower of flat and heaped, and a positive binding is a gain.", "known_errors": "This method missed our own marks against measurements. In r²SCAN+rVV10, dimers' binding on metals had a median error of 47% (0.09 eV; always guessing the measured median gives 34%), too strong in 6 of 14, with the right sign in 10 of 11 changes over 0.1 eV. Lone atoms' binding, nearly all on metals, had a median error of 26% (0.53 eV; always guessing the measured median gives 15%), too strong in 21 of 26, with the right sign in 48 of 62 changes over 0.1 eV. Whether the flat cluster of six is the lower gave the observed wetting in 50 of 59 pairs, and wrongly said 'wets' in 9 and 'does not wet' in 0, while guessing that metals alone are wetted gets 50. No nitride, silica or passivated face was among these. A search of twice the effort from another seed, on 25 random pairs of this sort, ended over 0.1 eV lower for 8 of 129 structures and as much higher for 1 (by at most 1.2 eV, or 11% of that one's binding against free atoms). It found 6 forms that the first hadn't, and missed 3. With a denser mesh (and a metal one layer thicker) or a wider sheet, the binding per atom of 12 clusters of four against free atoms moved by at most 0.09 eV (2%). Heaped less flat moved by at most 0.11 eV (10% of its mean size), but for one case whose new search missed the lowest heap, by 2.0 eV.", "doubts": ["Bulk Pd is magnetic in r²SCAN+rVV10 and RPBE, which the real metal isn't.", "Some of these results are doubtful; see the notes after them."], "energies_eV": {"heaped less flat, for the whole cluster (positive if flat is lower)": {"PBEsol": 2.51, "r²SCAN+rVV10": 2.56, "RPBE": 2.18}, "binding per atom, against lone adatoms": {"PBEsol": 0.22, "r²SCAN+rVV10": 0.19, "RPBE": 0.11}, "binding of the last atom, against a lone adatom": {"PBEsol": 0.37, "r²SCAN+rVV10": 0.35, "RPBE": 0.14}, "energy per atom over the bulk metal": {"PBEsol": -0.8, "r²SCAN+rVV10": -0.76, "RPBE": -1.01}, "binding per atom, against free atoms": {"PBEsol": 5.25, "r²SCAN+rVV10": 5.2, "RPBE": 4.1}, "binding against two clusters, of 3 and 2 atoms": {"PBEsol": 0.47, "r²SCAN+rVV10": 0.48, "RPBE": 0.24}}, "agreement_on_the_sign": {"heaped less flat, for the whole cluster (positive if flat is lower)": "all 3 methods agree", "binding per atom, against lone adatoms": "all 3 methods agree"}, "structures_in_PBEsol": {"surface_cell_ang": [[10.35, 0.0], [-5.17, 8.96]], "flat": {"shape": "planar", "raised_atoms": 0, "distances_between_neighbours_ang": [2.82, 2.82, 2.83, 2.83, 2.85, 2.86, 2.86], "each_atom's_nearest_in_the_slab_ang": ["Ti 2.56, Ti 2.60, Ti 2.61", "Ti 2.51, Ti 2.52, Ti 2.69", "Ti 2.59, Ti 2.63, Ti 2.63", "Ti 2.56, Ti 2.60, Ti 2.61", "Ti 2.51, Ti 2.52, Ti 2.69"], "heights_over_the_clean_slab's_highest_atom_but_H_ang": [1.95, 1.94, 1.98, 1.95, 1.94], "largest_move_of_a_slab_atom_but_H_ang": 0.05, "bader_charge_e": -3.79, "atoms'_Hirshfeld_moments_muB": [0.0, 0.0, 0.0, 0.0, 0.0], "moment_of_the_cell_muB": 0.0, "work_function_eV": 4.29, "binding_within_the_cluster_lifted_off_and_frozen_eV": 7.63, "binding_of_that_frozen_cluster_to_the_slab_eV": 18.61, "distance_to_its_periodic_image_ang": 5.4, "atoms_from_its_middle_ang": ["Pd 1.97 0.57 0.00", "Pd 1.95 -2.26 -0.01", "Pd -0.50 -0.87 0.03", "Pd -0.49 1.99 0.00", "Pd -2.93 0.56 -0.01"], "nearest_slab_atoms_ang": ["Ti 0.34 -2.39 -1.94", "Ti -2.24 -0.90 -1.94", "Ti 2.89 -0.92 -1.93", "Ti -2.24 2.04 -1.93", "Ti 0.33 0.57 -1.96", "Ti 2.90 2.05 -1.93", "Ti 0.32 3.54 -1.93", "Ti -4.83 0.57 -1.92", "Ti 2.91 -3.89 -1.92"]}, "heaped": {"shape": "three-dimensional", "raised_atoms": 1, "distances_between_neighbours_ang": [2.62, 2.62, 2.62, 2.77, 2.78, 2.8, 2.83], "each_atom's_nearest_in_the_slab_ang": ["Ti 2.53, Ti 2.60, Ti 2.68", "Ti 2.50, Ti 2.53, Ti 2.71", "Ti 2.52, Ti 2.54, Ti 2.65", "Ti 4.32", "Ti 2.48, Ti 2.51, Ti 2.69"], "heights_over_the_clean_slab's_highest_atom_but_H_ang": [1.99, 1.97, 1.95, 4.04, 1.92], "largest_move_of_a_slab_atom_but_H_ang": 0.06, "bader_charge_e": -3.29, "atoms'_Hirshfeld_moments_muB": [0.0, 0.0, 0.0, 0.0, 0.0], "moment_of_the_cell_muB": 0.0, "work_function_eV": 4.35, "binding_within_the_cluster_lifted_off_and_frozen_eV": 8.4, "binding_of_that_frozen_cluster_to_the_slab_eV": 15.33, "distance_to_its_periodic_image_ang": 5.5, "atoms_from_its_middle_ang": ["Pd 0.64 0.56 -0.38", "Pd 0.67 -2.22 -0.41", "Pd -1.76 -0.87 -0.42", "Pd -0.17 -0.86 1.67", "Pd 0.62 3.39 -0.45"], "nearest_slab_atoms_ang": ["Ti -0.96 3.56 -2.36", "Ti 1.56 -0.90 -2.33", "Ti 1.57 2.08 -2.38", "Ti -0.98 0.56 -2.33", "Ti -0.98 -2.37 -2.32", "Ti -3.56 -0.91 -2.36", "Ti 1.58 5.04 -2.34", "Ti 1.58 -3.87 -2.36", "N -0.13 2.08 -3.49"]}}, "lone_adatom": {"binding_against_the_free_atom_eV": {"PBEsol": 5.03, "r²SCAN+rVV10": 5.01, "RPBE": 3.99}, "in_PBEsol": {"each_atom's_nearest_in_the_slab_ang": ["Ti 2.54, Ti 2.54, Ti 2.54"], "heights_over_the_clean_slab's_highest_atom_but_H_ang": [1.9], "largest_move_of_a_slab_atom_but_H_ang": 0.03, "bader_charge_e": -0.96, "atoms'_Hirshfeld_moments_muB": [0.1], "moment_of_the_cell_muB": 4.5, "work_function_eV": 4.45}}, "free_atom's_unpaired_electrons": {"PBEsol": 0.0, "r²SCAN+rVV10": 0.0, "RPBE": 0.0}, "bulk_metal_cohesive_energy_eV": {"PBEsol": 4.44, "r²SCAN+rVV10": 4.44, "RPBE": 3.09}, "clean_slab_in_PBEsol": {"work_function_eV": 4.6}, "other_runs": "Those of the lone adatom, the clean slab and the other references are in this pair's record of two atoms, and each smaller cluster's in its own.", "notes_on_the_results": {"doubts": ["Under the flat cluster of 4, the slab's own moment changed by -7 μB in PBEsol.", "Under the heaped cluster of 4, the slab's own moment changed by -7 μB in PBEsol.", "Under the flat cluster, the slab's own moment changed by -7 μB in PBEsol.", "Under the heaped cluster, the slab's own moment changed by -7 μB in PBEsol.", "With 4 and 5 Pd a learned potential gave a lower structure that came too near its periodic image, such as an endless chain, so a larger cell may hold a lower and longer shape.", "The program questioned the state or energy of the lone adatom in PBEsol (unconfirmed_state), the lone adatom in r²SCAN+rVV10 (unconfirmed_state), the lone adatom in RPBE (unconfirmed_state), the heaped cluster of 4 in r²SCAN+rVV10 (unconfirmed_state), the heaped cluster of 4 in RPBE (unconfirmed_state) and the heaped cluster in r²SCAN+rVV10 (unconfirmed_state).", "The clean slab is magnetic in PBEsol, r²SCAN+rVV10 and RPBE, which may be an artefact, and the energies there include whatever of that magnetism the metal quenches."]}, "run_times": ["relaxations with a learned potential, and not DFT, 5 runs (101 atoms): 1 to 19 s each on one shared H100.", "search for a cluster's structures on the learned potential PET-MAD-S v1.6.0 (101 atoms): 356 s on 8 vCPUs (AMD EPYC).", "search for a cluster's structures on the learned potential PET-OMat-S v1.0.0 (101 atoms): 358 s on 8 vCPUs (Intel Xeon).", "PBEsol points of a first look at a cluster, in the DFT code, 9 runs (101 atoms): 103 to 293 s each on 16 vCPUs (AMD EPYC, AMD EPYC 9R45, Intel Xeon, Intel Xeon 6975P-C).", "PBEsol points of a first look at a cluster (first steps chosen on PET-MAD-S v1.6.0, corrected to them), in the DFT code, 4 runs (101 atoms): 107 to 279 s each on 16 vCPUs (AMD EPYC, AMD EPYC 9755, Intel Xeon).", "PBEsol points of a first look at a cluster (first steps chosen on PET-OMat-S v1.0.0, corrected to them), in the DFT code, 3 runs (101 atoms): 218 to 234 s each on 16 vCPUs (AMD EPYC 9755, Intel Xeon).", "PBEsol points that relax a cluster (first steps chosen on PET-OMat-S v1.0.0, corrected to them), in the DFT code (101 atoms): 209 s on 16 vCPUs (AMD EPYC).", "PBEsol points that relax a cluster (first steps chosen on PET-MAD-S v1.6.0, corrected to them), in the DFT code (101 atoms): 224 s on 16 vCPUs (Intel Xeon).", "PBEsol points that relax a cluster, in the DFT code, 3 runs (101 atoms): 56 to 78 s each on 16 vCPUs (AMD EPYC, Intel Xeon, Intel Xeon 6975P-C).", "PBEsol points that relax a cluster, with the search for lower states (first steps chosen on PET-MAD-S v1.6.0, corrected to them), in the DFT code, 3 runs (101 atoms): 540 to 1,838 s each on 32 vCPUs (AMD EPYC 9755, Intel Xeon).", "r²SCAN+rVV10 points that relax a cluster, with the search for lower states (first steps chosen on PET-MAD-S v1.6.0, corrected to them), in the DFT code, 2 runs (101 atoms): 1,103 to 2,141 s each on 32 vCPUs (AMD EPYC, Intel Xeon).", "RPBE points that relax a cluster, with the search for lower states (first steps chosen on PET-MAD-S v1.6.0, corrected to them), in the DFT code, 2 runs (101 atoms): 1,389 to 1,613 s each on 32 vCPUs (AMD EPYC 9755, Intel Xeon).", "PBEsol single points of a cluster lifted off its slab, with the search for lower states, in the DFT code, 2 runs (5 atoms): 72 to 90 s each on 8 vCPUs (AMD EPYC 9755)."]}